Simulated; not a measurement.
{"material": "Pca2₁ ZrO₂(100) on R-3c Ga₂O₃(01-12)", "family": "junctions of semiconductors and insulators", "design": {"substrate": "Ga2O3 R-3c", "film": "ZrO2 Pca2_1", "fit": 1}, "method": "One abrupt interface between two stoichiometric slabs in vacuum, at 0 K, with the film strained to the substrate. Indices are on the axes of each space group's standard setting. Each crystal was relaxed beforehand in r²SCAN+rVV10 in VASP. The learned potential PET-MAD ranked its faces and endings, and with D3 chose the arrangement, and but for magnetic metals and some other magnets set the film's thinning and inner displacements and each slab's far face, which DFT holds as they are. r²SCAN+rVV10 in our DFT code (PAW, 480 eV, dipole correction) relaxed up to 6 Å on each side of the interface, and the same atoms of each slab alone, for up to three pairs of endings. The values are those of the pair with the highest work of separation less the cost of its two cuts, which is the potential's less what the bare slabs gain in DFT. Band edges are those of the unstrained bulk crystals in HSE06, plus any spin–orbit shift from r²SCAN in VASP, lined up by the atoms' potentials in each slab's middle, and followed to the interface along any field there.", "check_against_measurements": {"summary": "The valence offsets were compared with published measurements on 103 pairs, whatever face was measured, and the conduction offsets on 40, many of them derived from measured gaps. They were 0.91 and 0.93 eV off (root mean square). Half of the valence offsets were within 0.38 eV, but 19 missed by over 1 eV, and the worst by 3.9 eV. Sorted afterwards, those with a face that is said to be made neutral by a partly filled plane, or with a warning of a field, did no better than predicting no change, and those with a gap of over 6 eV were about 1.2 eV off. The work and the dipole are unchecked. About a fifth of the library was added after this comparison: most of its magnets, ordered alloys and semimetals, every crystal of over 24 atoms, and those with Pr, Nd or a noble gas.", "properties": {"valence offset": {"bar": "missed, with a mean error in a change of 0.92 eV, against a bar of 0.35 and 1.76 for predicting no change", "least_change_taken_as_resolved": "0.95 eV"}, "conduction offset": {"bar": "missed, with a mean error in a change of 0.70 eV, against a bar of 0.35 and 1.42 for predicting no change", "least_change_taken_as_resolved": "0.95 eV"}}}, "known_limit": "Our DFT code often warns that a k-mesh, which is shifted off Γ, lacks the crystal's symmetry. For 107 bulk crystals with that warning, the HSE06 gaps were within 0.1 eV of VASP's. Its effect on the slabs is untested.", "warnings": ["Nothing tests how far the two crystals would react in time, or whether this interface could be grown. Other faces, endings or oxygen contents can give very different values."], "caution": "Some of these results are doubtful; see the notes after them.", "substrate": {"formula": "Ga2O3", "space_group": "R-3c", "lattice_lengths_A": [4.985, 4.985, 13.421], "face": "(01-12)", "cells_in_the_ending": 1, "outer_planes_before_relaxing": "O₂, Ga₂ at 0.3 Å, O₂ at 1.1 Å, Ga₂ at 1.9 Å", "on_the_relaxed_bare_face": "each element's outermost atom lies at a depth of 0.0 Å for O and 0.4 Å for Ga", "hse06_gap_eV": 4.63, "r2scan_rvv10_gap_without_spin_orbit_coupling_eV": 3.53, "spin_orbit_coupling_included": true, "bare_ionisation_energy_eV": 8.15, "bare_electron_affinity_eV": 3.52}, "film": {"formula": "ZrO2", "space_group": "Pca2_1", "lattice_lengths_A": [5.272, 5.064, 5.085], "face": "(100)", "cells_in_the_ending": 1, "outer_planes_before_relaxing": "O, O at 0.5 Å, Zr at 1.1 Å, Zr at 1.4 Å (the cut goes through a plane of O₂, and leaves it partly filled, with O)", "on_the_relaxed_bare_face": "each element's outermost atom lies at a depth of 0.0 Å for O and 0.9 Å for Zr", "note": "The lattice lengths are the unstrained crystal's, and the bare levels the strained film's.", "hse06_gap_eV": 5.5, "r2scan_rvv10_gap_without_spin_orbit_coupling_eV": 4.39, "spin_orbit_coupling_included": true, "bare_ionisation_energy_eV": 8.53, "bare_electron_affinity_eV": 3.03}, "fit": "1 cell of ZrO₂(100) on 1 of Ga₂O₃(01-12), with [010] along [2-1-10], in 26.5 Å² and 92 atoms; the film is strained by +4.6% and −1.6% in the plane and −0.5% along its normal", "values": {"valence_offset_eV": -0.41, "conduction_offset_eV": 0.45, "work_of_separation_J_per_m2": 2.44, "shortest_distance_across_A": 1.92, "interface_dipole_eV": -0.03, "alignment": "straddling (type I), with the lower conduction edge in Ga₂O₃ and the higher valence edge in Ga₂O₃"}, "standard_errors": {}, "definitions": {"valence_offset_eV": "The film's valence edge less the substrate's.", "conduction_offset_eV": "The film's conduction edge less the substrate's.", "work_of_separation_J_per_m2": "The energy to part the interface into two relaxed slabs, with the film still strained.", "shortest_distance_across_A": "The shortest distance between an atom of the substrate and one of the film.", "interface_dipole_eV": "How far joining raises the film's levels against the substrate's, from where a common vacuum level puts them."}, "search": ["the learned potential PET-MAD, with D3's dispersion, relaxed 32 placings, and has a work of separation of 2.38 J/m² for this one", "Ga₂O₃ ends, before relaxing and in one cell of its face, in O₂, Ga₂ at 0.3 Å, O₂ at 1.1 Å, Ga₂ at 1.9 Å", "ZrO₂ ends, before relaxing and in one cell of its face, in O, O at 0.5 Å, Zr at 1.1 Å, Zr at 1.4 Å (the cut goes through a plane of O₂, and leaves it partly filled, with O)"], "other_endings": [], "bonding": "shortest distance across 1.92 Å (O–Ga, the film's atom first); contacts within 1.17 times their covalent radii and 0.7 Å of both atoms' shortest: O–Ga 7.5 per nm² at 1.92–1.94 Å, Zr–O 3.8 per nm² at 2.08 Å", "structure": {"cell_A": [[4.985, 0.0, 0.0], [0.0, 5.32, 0.0], [0.0, 0.0, 50.4]], "symbols": "O O Ga Ga O O Ga Ga O O O O Ga Ga O O Ga Ga O O O O Ga Ga O O Ga Ga O O O O Ga Ga O O Ga Ga O O O O Ga Ga O O Ga Ga O O O O Zr Zr O O O O Zr Zr O O O O Zr Zr O O O O Zr Zr O O O O Zr Zr O O O O Zr Zr O O O O Zr Zr O O", "substrate_atoms": 50, "positions_from_the_learned_potential_A": [[0.73, 3.52, 7.23], [1.76, 0.87, 7.23], [2.32, 2.64, 7.66], [0.18, 5.3, 7.66], [4.03, 1.43, 8.22], [3.45, 4.09, 8.22], [4.94, 2.93, 9.03], [2.54, 0.27, 9.03], [1.71, 2.19, 9.47], [0.78, 4.85, 9.46], [3.26, 0.43, 10.82], [4.22, 3.09, 10.82], [0.0, 4.99, 11.19], [2.49, 2.33, 11.19], [1.51, 3.79, 11.95], [0.98, 1.13, 11.95], [2.49, 5.26, 12.71], [4.99, 2.6, 12.71], [4.23, 4.5, 13.05], [3.25, 1.84, 13.05], [0.76, 2.76, 14.48], [1.74, 0.1, 14.48], [2.49, 2.0, 14.81], [4.99, 4.66, 14.81], [4.01, 0.81, 15.58], [3.47, 3.47, 15.58], [4.99, 2.28, 16.34], [2.49, 4.94, 16.34], [1.74, 1.52, 16.68], [0.76, 4.18, 16.68], [3.25, 5.1, 18.11], [4.23, 2.44, 18.11], [4.99, 4.33, 18.44], [2.49, 1.67, 18.44], [1.51, 3.14, 19.19], [0.98, 0.48, 19.2], [2.49, 4.61, 19.97], [0.0, 1.95, 19.96], [4.23, 3.85, 20.29], [3.25, 1.19, 20.33], [0.77, 2.12, 21.71], [1.74, 4.73, 21.71], [2.52, 1.39, 22.1], [0.01, 3.97, 22.05], [4.07, 0.12, 22.86], [3.54, 2.83, 22.86], [0.08, 1.59, 23.57], [2.49, 4.37, 23.54], [1.83, 0.88, 23.87], [0.82, 3.45, 24.02], [2.05, 1.27, 43.17], [4.52, 3.79, 42.97], [3.22, 5.25, 42.25], [0.8, 2.52, 42.07], [4.71, 0.91, 41.39], [2.11, 3.91, 41.17], [2.12, 1.22, 40.58], [4.74, 3.45, 40.26], [0.87, 5.17, 39.67], [3.24, 2.47, 39.35], [4.23, 0.66, 38.77], [1.88, 3.84, 38.37], [1.87, 1.17, 38.02], [4.21, 3.25, 37.58], [3.21, 5.17, 37.04], [0.9, 2.51, 36.7], [4.89, 0.6, 36.17], [2.25, 3.84, 35.66], [2.25, 1.18, 35.46], [4.89, 3.25, 34.95], [0.9, 5.17, 34.42], [3.21, 2.51, 34.08], [4.21, 0.59, 33.54], [1.86, 3.84, 33.03], [1.86, 1.18, 32.84], [4.21, 3.25, 32.33], [3.21, 5.17, 31.79], [0.9, 2.51, 31.45], [4.89, 0.6, 30.92], [2.22, 3.84, 30.48], [2.21, 1.21, 30.09], [4.89, 3.39, 29.73], [0.85, 5.1, 29.09], [3.21, 2.6, 28.91], [4.53, 1.12, 28.27], [2.43, 4.26, 27.98], [2.21, 1.65, 27.21], [0.04, 4.18, 27.15], [3.6, 0.25, 26.55], [1.19, 3.02, 26.03], [4.72, 1.54, 25.48], [2.85, 4.09, 25.39]], "relaxed_positions_A": [[0.73, 3.52, 7.23], [1.76, 0.87, 7.23], [2.32, 2.64, 7.66], [0.18, 5.3, 7.66], [4.03, 1.43, 8.22], [3.45, 4.09, 8.22], [4.94, 2.93, 9.03], [2.54, 0.27, 9.03], [1.71, 2.19, 9.47], [0.78, 4.85, 9.46], [3.26, 0.43, 10.82], [4.22, 3.09, 10.82], [0.0, 4.99, 11.19], [2.49, 2.33, 11.19], [1.51, 3.79, 11.95], [0.98, 1.13, 11.95], [2.49, 5.26, 12.71], [4.99, 2.6, 12.71], [4.23, 4.5, 13.05], [3.25, 1.84, 13.05], [0.76, 2.76, 14.48], [1.74, 0.1, 14.48], [2.49, 2.0, 14.81], [4.99, 4.66, 14.81], [4.01, 0.81, 15.58], [3.47, 3.47, 15.58], [4.99, 2.28, 16.34], [2.49, 4.94, 16.34], [1.74, 1.52, 16.68], [0.76, 4.18, 16.68], [3.25, 5.1, 18.11], [4.23, 2.44, 18.11], [4.99, 4.33, 18.44], [2.49, 1.67, 18.44], [1.52, 3.14, 19.19], [0.98, 0.48, 19.2], [2.5, 4.61, 19.97], [-0.0, 1.95, 19.95], [4.23, 3.85, 20.3], [3.25, 1.19, 20.33], [0.77, 2.12, 21.7], [1.74, 4.74, 21.71], [2.51, 1.39, 22.1], [0.01, 3.97, 22.05], [4.06, 0.12, 22.86], [3.53, 2.83, 22.86], [0.07, 1.59, 23.55], [2.5, 4.37, 23.53], [1.82, 0.89, 23.88], [0.82, 3.46, 24.0], [2.06, 1.3, 43.16], [4.52, 3.81, 42.96], [3.23, 5.28, 42.24], [0.81, 2.54, 42.06], [4.72, 0.93, 41.38], [2.12, 3.94, 41.16], [2.13, 1.25, 40.57], [4.75, 3.48, 40.25], [0.88, 5.2, 39.65], [3.25, 2.5, 39.34], [4.24, 0.69, 38.76], [1.89, 3.87, 38.36], [1.88, 1.19, 38.01], [4.22, 3.28, 37.56], [3.22, 5.19, 37.03], [0.91, 2.53, 36.69], [4.9, 0.62, 36.16], [2.26, 3.86, 35.65], [2.26, 1.2, 35.45], [4.9, 3.28, 34.94], [0.91, 5.19, 34.41], [3.22, 2.53, 34.07], [4.22, 0.62, 33.53], [1.87, 3.86, 33.02], [1.87, 1.2, 32.83], [4.22, 3.28, 32.32], [3.22, 5.19, 31.78], [0.91, 2.53, 31.44], [4.9, 0.62, 30.91], [2.24, 3.86, 30.48], [2.23, 1.23, 30.09], [4.91, 3.41, 29.71], [0.88, 5.12, 29.07], [3.23, 2.61, 28.9], [4.54, 1.14, 28.25], [2.48, 4.3, 28.0], [2.21, 1.67, 27.21], [0.07, 4.2, 27.13], [3.6, 0.25, 26.55], [1.18, 3.0, 25.99], [4.7, 1.55, 25.46], [2.85, 4.09, 25.4]], "largest_force_eV_per_A": 0.027}, "notes_on_the_results": {"warnings": ["ZrO₂'s bare levels, and so the dipole, are those of its partly filled plane, and may be far from a real surface's. So may the line-up, where the crystals hardly bond.", "The joined cell has rearranged, moving an atom of O in ZrO₂ by 1.2 Å, and another search could end elsewhere."]}, "run_times": ["structure search with the learned potential PET-MAD and D3 (92 atoms): 293 s on 16 vCPUs (AMD EPYC).", "r²SCAN+rVV10 potentials and edges of a bulk crystal in our DFT code, 2 runs (10 to 12 atoms): 5 to 8 s each on 16 vCPUs (AMD EPYC, Intel Xeon).", "HSE06 band edges of a bulk crystal in our DFT code, 2 runs (10 to 12 atoms): 7 to 8 s each on 16 vCPUs (AMD EPYC).", "r²SCAN+rVV10 relaxation of a slab in our DFT code, 3 runs (42 to 92 atoms): 50 to 302 s each on 16 vCPUs (AMD EPYC).", "r²SCAN+rVV10 single point of a slab in our DFT code, 3 runs (42 to 92 atoms): 12 to 50 s each on 16 vCPUs (AMD EPYC)."]}